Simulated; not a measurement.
{"formula": "La9InGe3S21", "space_group": "R3", "property": "effective masses", "method": {"name": "r²SCAN without spin–orbit coupling or phonons, as the bare bands' conductivity masses, averaged over each edge's carriers at 300 K", "program": "The DFT code and BoltzTraP2 26.3.1", "known_error": "We have no test on bands as narrow as its holes', whose masses depend strongly on the functional, and whose real carriers often hop as small polarons, while in our tests the electrons' masses of 12 semiconductors were 8% off HSE06's."}, "notes": ["A carrier's mass is the harmonic mean over directions.", "The distance to the next band is the least at one k-point, among the states within 0.1 eV of the edge.", "Spin–orbit coupling on its heavy atoms can change the masses markedly.", "The calculated cell is nearly 3 copies of a smaller one. That folds the bands, so the next band can be the same one, brought from another wavevector.", "The remaining notes are on the crystal's structure and ground state.", "The gap in r²SCAN is typically 20 to 30% too narrow, by our tests."], "structure": {"cell": {"a": 18.019, "c": 17.584}, "sites": [["La", "9b", 0.0325, 0.1988, 0], ["La", "9b", 0.0353, 0.1878, 0.6625], ["La", "9b", 0.038, 0.2011, 0.3248], ["La", "9b", 0.1681, 0.7014, 0.4922], ["La", "9b", 0.1697, 0.7037, 0.1656], ["La", "9b", 0.1802, 0.7011, 0.8296], ["In", "3a", 0, 0, 0.4074], ["In", "3a", 0, 0, 0.9075], ["Ge", "9b", 0.0005, 0.6697, 0.0238], ["Ge", "9b", 0.0038, 0.3345, 0.5238], ["S", "9b", 0.0056, 0.6691, 0.8998], ["S", "9b", 0.0068, 0.3385, 0.3998], ["S", "9b", 0.0163, 0.5611, 0.4065], ["S", "9b", 0.0245, 0.1346, 0.4855], ["S", "9b", 0.0242, 0.1354, 0.8276], ["S", "9b", 0.025, 0.566, 0.7411], ["S", "9b", 0.0248, 0.5695, 0.0733], ["S", "9b", 0.0267, 0.1464, 0.1583], ["S", "9b", 0.121, 0.3529, 0.9077], ["S", "9b", 0.1234, 0.3607, 0.239], ["S", "9b", 0.1247, 0.3521, 0.5743], ["S", "9b", 0.1335, 0.1117, 0.9861], ["S", "9b", 0.1362, 0.1092, 0.3272], ["S", "9b", 0.1472, 0.1202, 0.6579]], "relaxed_in": "r²SCAN", "starting_structure": "a guess, made by putting other elements into another crystal's structure, and relaxing or resizing it with learned potentials"}, "values": {"electron_mass_mₑ": 1.1, "electron_masses_by_direction_mₑ": {"in the ab plane": 1.7, "along c": 0.7}, "electron_density_of_states_mass_mₑ": 1.8, "effective_density_of_conduction_states_at_300_K_per_cm3": 6e+19, "distance_to_the_next_conduction_band_eV": 0.09, "hole_mass_mₑ": 5.3, "hole_masses_by_direction_mₑ": {"in the ab plane": 5.4, "along c": 5.2}, "hole_density_of_states_mass_mₑ": 6.0, "effective_density_of_valence_states_at_300_K_per_cm3": 3.7e+20, "distance_to_the_next_valence_band_eV": 0.0}, "ground_state": {"method": "r²SCAN", "program": "dft", "energy_above_hull_meV_per_atom": 0, "magnetic_order": "none"}, "run_times": {"this_property": ["r²SCAN single point with band energies, 6 runs (68 atoms, 2×2×2 k-mesh): from 80 s (bands at 12 k-points) to 30 min (bands at 320 k-points) on 16 vCPUs (Intel Xeon), summing to 93 min.", "BoltzTraP2, band interpolation and Boltzmann transport (68 atoms, 19 bands, 361 irreducible k-points): 10 s on 4 vCPUs (Intel Xeon).", "Together these used 25 vCPU-hours."]}}